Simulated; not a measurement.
{"reaction": "Hf(NH2)2F2 + NH3 → Hf(NH2)3F + HF", "what": "Protolysis in the gas: the NH2 of NH3 takes the place of F on Hf, and that leaves with its H.", "about": "One reaction of two uncharged molecules in the gas. The first is a precursor for atomic layer or chemical vapour deposition, a fragment of one or the product of its earlier exchanges, and the other a co-reactant, etchant, by-product or radical that it may meet. Such reactions run where doses overlap, and are only analogues of those on a surface. The reaction was listed by rule, so the same pair may react faster in another way, and its molecules may never have been made. Each is taken as a monomer, though some, such as BH3 and many of Al's, dimerise. Formulas show which atoms are joined, and no multiple bonds.", "method": {"program": "PySCF 2.15.1, in Gaussian basis sets with density fitting. Elements beyond Kr have scalar-relativistic core potentials, and lighter ones no relativity.", "search": "The learned potential OrbMol-v2 searched each molecule's shapes, conformers and spins. It sought the path from random guesses with the bonds half made, and by drawing the free molecules together, and followed each saddle down on both sides. Isomers of one complex are taken to interconvert freely.", "structures": "The lowest few forms of each molecule and the lowest path's saddles were relaxed in ωB97X-D3(BJ), in def2-TZVP with def2-SVP on C and H. So were that path's intermediates, and the reactants' complex and the deepest one where the potential binds them by over 34 kJ/mol, in one whole spin. That functional also gave the harmonic vibrations (by finite differences), the dipoles, the Mayer bond orders and the Hirshfeld charges, whose free atoms are spherical, spin-restricted Hartree–Fock ones.", "energies": "Single points on those structures in def2-TZVPD, with no counterpoise correction. ωB97M-V is the main method, and each molecule has the spin that is lowest in it. Open shells are unrestricted, and so is a singlet saddle, pair's complex or molecule with a partly filled d shell, where ωB97X-D3(BJ) finds that lower. Those states were tested for stability only in that functional, from which the others start. The d⁰ molecules of Cr, Ru and Os were tested too, unless a doubt says otherwise, but are taken as open shells only where all four functionals prefer that by 8 kJ/mol or more, since exact exchange favours it. Other singlet molecules are restricted and untested. r²SCAN has no exact exchange, and usually puts barriers too low. Spin–orbit coupling is left out, but for the levels of free O, OH and halogen atoms, which are from separate first-order PBE0 runs in our DFT code.", "CCSD(T)": "On restricted Hartree–Fock orbitals with a frozen core, in def2-TZVPP, plus MP2's change on going to def2-QZVPP. It isn't extrapolated to a complete basis. Transition metals' outer s and p shells, and the d shells of Ga to Br and In to I, are correlated in these valence bases with no counterpoise correction, which overbinds their saddles and complexes (by up to 26 kJ/mol, or 39%, in a few tests in MP2).", "thermal_terms": "Ideal gases at 1 bar, of rigid rotors with unscaled harmonic vibrations, each in one conformer. The entropy of modes under about 100 cm⁻¹ is damped by Grimme's formula. All the methods share these terms.", "rates": "Transition-state theory from the free reactants over each saddle, with Eckart's tunnelling. That is in series with their meeting, as hard spheres 5 Å across, and with the products' parting, by detailed balance with such a meeting (or for a single product, with its falling apart at kT/h). They're forward rates, in the limit of high pressure, with any complex in a steady state. An error of 10 kJ/mol changes one eightfold at 300 °C. The shared entropies' error can be tenfold too, and isn't in the spread."}, "known_errors": ["Against measurements on small molecules, ωB97M-V missed three of our five marks. Its reaction enthalpies are off by 7 kJ/mol on average (8%) in 27 cases with no transition metal, which passed, and by 20 (24%) in 14 with one, which missed. Its 16 rates of abstraction are off threefold on average, which passed. Its 12 other rates are off twentyfold, and their changes between like cases by 106%, which missed. The worst are its only two of transition metals: Ti(NMe2)4 with NH3 is ten million times too slow, for no known reason, and Fe(CO)4 with H2, which changes spin, 20,000 times too fast. Its 20 activation energies are off by 7 kJ/mol (42%), which missed. In that order CCSD(T), which lacks that Ti case, is off by 6%, 16%, elevenfold, eightfold and 21%. Four more cases have no calculated rate. Nearly all the rates are of silanes and germanes, and none is of Mo, W, Ru, Rh or Ir, nor of an exchange between centres, a silylation, an addition to an oxo or a transfer of O.", "In 47 random cases with a rate, most of them small, a separate search from other random starts gave one over ten times higher in 1 (2%), by 300,000 times, and over ten times lower in 2.", "DFT refines only the potential's lowest saddle for a stage, unless that fails. "], "molecules": {"Hf(NH2)2F2": {"spin": "singlet", "reacting_bonds": ["Hf–F 1.92 Å, order 0.96"], "charges_e": ["Hf +0.90"], "dipole_D": 2.69, "symmetry_number": 1}, "NH3": {"spin": "singlet", "reacting_bonds": ["H–N 1.01 Å, order 1.00"], "dipole_D": 1.7, "symmetry_number": 3}, "Hf(NH2)3F": {"spin": "singlet", "reacting_bonds": ["Hf–N 2.04 Å, order 1.09"], "charges_e": ["Hf +0.84"], "dipole_D": 2.06, "symmetry_number": 3}, "HF": {"spin": "singlet", "reacting_bonds": ["H–F 0.93 Å, order 0.97"], "dipole_D": 1.9, "symmetry_number": 1}}, "reaction_enthalpy_at_298_K_kJ_mol": {"ωB97M-V": 114.0, "PW6B95-D3(BJ)": 115.5, "PBE0-D3(BJ)": 112.0, "r²SCAN-D4": 119.6, "CCSD(T)": 109.4, "range": "10.2 kJ/mol, 9% of their mean size", "signs": "agree"}, "of_which_zero_point_kJ_mol": -6.0, "reaction_entropy_at_298_K_J_mol_K": -9.4, "ωB97M-V_reaction_free_energy_at_1_bar_kJ_mol": {"100 °C": 117.3, "200 °C": 117.6, "300 °C": 117.7, "400 °C": 117.5}, "paths": [{"whole_spin": "singlet", "tries": 76, "path": "The lowest found. A lower one may exist.", "stages": [{"no_barrier": "On the potential the free products can fall together into the reactants' complex with no barrier. ωB97X-D3(BJ) single points at 19 places on that approach, from +1 to -214 kJ/mol over those molecules in their lowest spins, show none over 4 kJ/mol, though one between two of them wouldn't show, and that functional and basis tend to bind more than ωB97M-V does."}], "lowest_complexes_found": [{"what": "the reactants' complex", "enthalpy_over_the_free_reactants_at_298_K_kJ_mol": {"ωB97M-V": -79.4, "PW6B95-D3(BJ)": -73.1, "PBE0-D3(BJ)": -73.9, "r²SCAN-D4": -77.1, "range": "6.3 kJ/mol, 8% of their mean size", "signs": "agree"}, "entropy_at_298_K_J_mol_K": -140.6, "parting": ["Hf–F 1.95 Å, order 0.92", "H–N 1.02 Å, order 0.97"], "forming": ["Hf–N 2.46 Å, order 0.28", "H–F 2.91 Å, order 0.00"], "charge_on_the_first_reactants_atoms_e": -0.26}]}], "rates": {"no_saddle": "The methods enter only by the reaction's free energy, so their agreement says nothing of the rate's error.", "°C": [100, 200, 300, 400], "log10_rate_constant_cm3_per_molecule_and_s": {"ωB97M-V": [-25.7, -22.2, -19.9, -18.3], "PW6B95-D3(BJ)": [-25.9, -22.4, -20.1, -18.4], "PBE0-D3(BJ)": [-25.4, -22.0, -19.7, -18.1], "r²SCAN-D4": [-26.5, -22.8, -20.4, -18.7], "CCSD(T)": [-25.1, -21.7, -19.5, -17.9], "range": [1.4, 1.1, 0.9, 0.8]}, "ωB97M-V_log10_chance_per_collision": [-16.5, -13.0, -10.8, -9.1], "ωB97M-V_limited_at_300_°C_by": "the products' parting, so this is only a ceiling, and the need to line up can make the real rate far lower"}, "run_times": ["search over shapes, conformers and spins, with the learned potential OrbMol-v2, 4 runs (2 to 11 atoms): 12 to 39 s each on 4 vCPUs (AMD EPYC, Intel Xeon).", "ωB97X-D3(BJ) relaxations and vibrations, and single points in four functionals, in PySCF, 2 runs (9 to 11 atoms): 234 to 359 s each on 8 vCPUs (AMD EPYC).", "ωB97X-D3(BJ) relaxations and vibrations, and single points in four functionals, in PySCF, 2 runs (2 to 4 atoms): 10 to 16 s each on 4 vCPUs (AMD EPYC).", "search for a reaction's path, with the learned potential OrbMol-v2 (13 atoms): 259 s on 16 vCPUs (AMD EPYC).", "ωB97X-D3(BJ) single points along a path, in PySCF (13 atoms): 413 s on 8 vCPUs (Intel Xeon).", "ωB97X-D3(BJ) relaxation of a complex, its vibrations, and single points in four functionals, in PySCF (13 atoms): 406 s on 8 vCPUs (AMD EPYC).", "CCSD(T) in a triple-zeta basis, and MP2 in that and a quadruple-zeta one, in PySCF (9 atoms): 600 s on 8 vCPUs (AMD EPYC).", "CCSD(T) in a triple-zeta basis, and MP2 in that and a quadruple-zeta one, in PySCF, 2 runs (2 to 4 atoms): 4 to 8 s each on 4 vCPUs (AMD EPYC).", "CCSD(T) in a triple-zeta basis, and MP2 in that and a quadruple-zeta one, in PySCF (11 atoms): 437 s on 16 vCPUs (AMD EPYC)."]}